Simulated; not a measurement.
{"property": "wetting of a surface by a metal: the energies of its first pseudomorphic layers", "metal": "W", "substrate": "Rh(100)", "series": ["Whole layers on Rh(100), by the metal", "Whole layers of W, by the substrate"], "slab": "The slab was cut from the bulk crystal, and its lowest 2 atoms are held. Its cell has 9 atoms.", "method": "Plane-wave PAW DFT, with a dipole correction, a 18×18 k-mesh shifted off Γ and 0.15 eV of Gaussian smearing, from which the energies are extrapolated to none. r²SCAN+rVV10 (cutoff 450 eV) chose the structures. PBEsol (420 eV), rev-vdW-DF2 (420 eV) and RPBE (420 eV) relaxed those again wherever they give a value, with no wider search. Each of these has its own lattice constant. In the DFT code each final energy had a search for lower electronic states with collinear spins, which doesn't try every magnetic order. There is no spin–orbit, zero-point or thermal term, and no vibrations were calculated. The free atom is in each method's lowest state, which needn't be the real atom's.", "search": "Each layer has one atom in the face's smallest cell. It was relaxed from each deep hollow of the best stack so far. Each method then relaxed the best again from a shifted start with no symmetry, while the other places may be saddles. The buried layer began as the first, with its atom and the substrate's top one swapped. The face's smallest cell allows nothing with a longer period, such as a slightly denser or looser layer, a dislocation, a ripple, or an alloy or antiferromagnetic order within a layer, any of which could lie lower. The clean face is unreconstructed too, which favours wetting where the real one reconstructs.", "definitions": "A layer's energy is the best stack's with it less the best without it, for each atom, over the unstrained bulk metal. If the first is negative, a whole layer is lower than large islands on this bare surface, so the metal wets it in equilibrium. If it's positive, this pseudomorphic layer alone doesn't wet.", "known_errors": "This method missed our own mark against measurements. In r²SCAN+rVV10 the first layer's sign gave the observed growth in 29 of 35 pairs, and wrongly said 'wets' in 1 and 'does not wet' in 5, while guessing that metals alone are wetted gets 29. Most of the latter misses are cobalt's. Real growth needn't be in equilibrium, and no nitride or carbide was among those pairs. On twelve of their own faces, metals' layers, which should be zero, were within 0.04 eV of it (about 1% of their cohesive energies). The smallest cell can hold a layer that isn't stable. Growing a stack layer by layer can miss a lower one. ", "layers'_energies_over_the_bulk_metal_eV": {"layer 1": {"r²SCAN+rVV10": 0.57, "PBEsol": 0.48, "rev-vdW-DF2": 0.5, "RPBE": 0.6}, "layer 2": {"r²SCAN+rVV10": 0.07, "PBEsol": 0.06, "rev-vdW-DF2": 0.05, "RPBE": 0.05}, "layer 3": {"r²SCAN+rVV10": 0.5, "PBEsol": 0.48, "rev-vdW-DF2": 0.47, "RPBE": 0.47}}, "agreement_on_the_sign": {"layer 1": "all 4 methods agree", "layer 2": "all 4 methods agree", "layer 3": "all 4 methods agree"}, "first_layer's_change_of_the_surface_energy_J_per_m2": {"r²SCAN+rVV10": 1.28, "PBEsol": 1.09, "rev-vdW-DF2": 1.1, "RPBE": 1.3}, "first_layer's_binding_against_free_atoms_eV": {"r²SCAN+rVV10": 7.78, "PBEsol": 8.66, "rev-vdW-DF2": 8.23, "RPBE": 7.05}, "first_layer_buried_under_the_substrate's_top_layer_over_lying_on_it_eV": {"r²SCAN+rVV10": -1.21, "PBEsol": -1.16, "rev-vdW-DF2": -1.17, "RPBE": -1.27}, "free_atom's_unpaired_electrons": {"r²SCAN+rVV10": 6.0, "PBEsol": 6.0, "rev-vdW-DF2": 6.0, "RPBE": 6.0}, "bulk_metal_cohesive_energy_eV": {"r²SCAN+rVV10": 8.35, "PBEsol": 9.14, "rev-vdW-DF2": 8.73, "RPBE": 7.65}, "in_r²SCAN+rVV10": {"surface_cell_ang": [[2.679, 0.0], [0.0, 2.679]], "bulk_metal": "bcc, with a = 3.162 Å", "principal_strains_of_the_layers_percent": {"against its own bcc (100)": [-15.3, -15.3], "against fcc (100) at the same volume per atom": [-4.9, -4.9]}, "clean_slab": {"work_function_eV": 5.19}, "with 1 layer": {"neighbours_beneath_from_the_first_layer_up": ["4 Rh at 2.69 Å, and straight above Rh at a depth of 3.88 Å"], "bader_charges_from_the_first_layer_up_e": [0.34], "Hirshfeld_moments_from_the_first_layer_up_muB": [0.0], "top_layer's_d_band_centre_within_-10_to_8_eV_of_the_Fermi_level_eV": -0.14, "work_function_eV": 5.28, "atoms_ang": ["Rh 0.000 0.000 2.000", "Rh 1.339 1.339 3.894", "Rh 0.000 0.000 5.780", "Rh 1.339 1.339 7.687", "Rh 0.000 0.000 9.575", "Rh 1.339 1.339 11.474", "Rh 0.000 0.000 13.373", "Rh 1.339 1.339 15.234", "Rh 0.000 0.000 17.210", "W 1.339 1.339 19.114"]}, "with 2 layers": {"neighbours_beneath_from_the_first_layer_up": ["4 Rh at 2.67 Å, and straight above Rh at a depth of 3.88 Å", "4 W at 2.91 Å, and straight above Rh at a depth of 4.09 Å"], "bader_charges_from_the_first_layer_up_e": [0.51, -0.09], "Hirshfeld_moments_from_the_first_layer_up_muB": [0.0, 0.0], "top_layer's_d_band_centre_within_-10_to_8_eV_of_the_Fermi_level_eV": -0.09, "work_function_eV": 4.88, "atoms_ang": ["Rh 0.000 0.000 2.000", "Rh 1.339 1.339 3.894", "Rh 0.000 0.000 5.780", "Rh 1.339 1.339 7.686", "Rh 0.000 0.000 9.575", "Rh 1.339 1.339 11.470", "Rh 0.000 0.000 13.374", "Rh 1.339 1.339 15.232", "Rh 0.000 0.000 17.237", "W 1.339 1.339 19.113", "W 2.677 2.677 21.324"]}, "with 3 layers": {"neighbours_beneath_from_the_first_layer_up": ["4 Rh at 2.68 Å, and straight above Rh at a depth of 3.90 Å", "4 W at 2.93 Å, and straight above Rh at a depth of 4.14 Å", "4 W at 2.93 Å, and straight above W at a depth of 4.47 Å"], "bader_charges_from_the_first_layer_up_e": [0.4, 0.1, -0.1], "Hirshfeld_moments_from_the_first_layer_up_muB": [0.0, 0.0, 0.0], "top_layer's_d_band_centre_within_-10_to_8_eV_of_the_Fermi_level_eV": -0.11, "work_function_eV": 5.05, "atoms_ang": ["Rh 0.000 0.000 2.000", "Rh 1.339 1.339 3.894", "Rh 0.001 0.001 5.781", "Rh 1.341 1.341 7.687", "Rh 0.003 0.003 9.575", "Rh 1.343 1.343 11.471", "Rh 0.004 0.004 13.375", "Rh 1.344 1.344 15.236", "Rh 0.006 0.006 17.228", "W 1.346 1.346 19.131", "W 2.686 2.686 21.371", "W 4.025 4.025 23.604"]}, "with the buried layer": {"top_atoms_ang": ["Rh 0.000 0.000 13.342", "Rh 1.339 1.339 15.323", "W 0.000 0.000 17.243", "Rh 1.339 1.339 19.082"]}}, "run_times": ["r²SCAN+rVV10 relaxation of a bulk metal in the DFT code, 2 runs (1 atoms): 9 s each on 8 vCPUs (AMD EPYC).", "r²SCAN+rVV10 relaxation of a clean slab (9 atoms): 173 s on 16 vCPUs (AMD EPYC).", "r²SCAN+rVV10 relaxation of whole layers, with the search for lower states, in the DFT code, 4 runs (10 to 12 atoms): 106 to 264 s each on 8 vCPUs (AMD EPYC).", "r²SCAN+rVV10 relaxation of whole layers from a shifted start, with no symmetry, in the DFT code, 8 runs (10 to 12 atoms): 54 to 237 s each on 8 vCPUs (AMD EPYC).", "PBEsol relaxation of a bulk metal in the DFT code, 2 runs (1 atoms): 8 s each on 8 vCPUs (AMD EPYC).", "PBEsol relaxation of a clean slab (9 atoms): 12 s on 16 vCPUs (AMD EPYC).", "PBEsol relaxation of whole layers, with the search for lower states, in the DFT code, 4 runs (10 to 12 atoms): 41 to 91 s each on 8 vCPUs (AMD EPYC).", "PBEsol relaxation of whole layers from a shifted start, with no symmetry, in the DFT code, 4 runs (10 to 12 atoms): 58 to 82 s each on 8 vCPUs (AMD EPYC).", "rev-vdW-DF2 relaxation of a bulk metal in the DFT code, 2 runs (1 atoms): 8 to 12 s each on 8 vCPUs (AMD EPYC).", "rev-vdW-DF2 relaxation of a clean slab (9 atoms): 9 s on 16 vCPUs (AMD EPYC).", "rev-vdW-DF2 relaxation of whole layers, with the search for lower states, in the DFT code, 4 runs (10 to 12 atoms): 60 to 114 s each on 8 vCPUs (AMD EPYC).", "rev-vdW-DF2 relaxation of whole layers from a shifted start, with no symmetry, in the DFT code, 4 runs (10 to 12 atoms): 47 to 71 s each on 8 vCPUs (AMD EPYC).", "RPBE relaxation of a bulk metal in the DFT code, 2 runs (1 atoms): 7 to 8 s each on 8 vCPUs (AMD EPYC).", "RPBE relaxation of a clean slab (9 atoms): 9 s on 16 vCPUs (AMD EPYC).", "RPBE relaxation of whole layers, with the search for lower states, in the DFT code, 4 runs (10 to 12 atoms): 52 to 108 s each on 8 vCPUs (AMD EPYC).", "RPBE relaxation of whole layers from a shifted start, with no symmetry, in the DFT code, 4 runs (10 to 12 atoms): 44 to 85 s each on 8 vCPUs (AMD EPYC).", "r²SCAN+rVV10 single point of a clean slab, with the search for lower states, in the DFT code (9 atoms): 136 s on 16 vCPUs (AMD EPYC).", "r²SCAN+rVV10 states of a free atom in the DFT code (1 atoms): 31 s on 8 vCPUs (AMD EPYC).", "PBEsol single point of a clean slab, with the search for lower states, in the DFT code (9 atoms): 62 s on 16 vCPUs (AMD EPYC).", "PBEsol states of a free atom in the DFT code (1 atoms): 13 s on 8 vCPUs (AMD EPYC).", "rev-vdW-DF2 single point of a clean slab, with the search for lower states, in the DFT code (9 atoms): 45 s on 16 vCPUs (AMD EPYC).", "rev-vdW-DF2 states of a free atom in the DFT code (1 atoms): 30 s on 8 vCPUs (AMD EPYC).", "RPBE single point of a clean slab, with the search for lower states, in the DFT code (9 atoms): 43 s on 16 vCPUs (AMD EPYC).", "RPBE states of a free atom in the DFT code (1 atoms): 13 s on 8 vCPUs (AMD EPYC)."]}